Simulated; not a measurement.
{"material": "F-43m AlSb(100) on R-3m NaLuS₂(10-14)", "family": "junctions of semiconductors and insulators", "design": {"substrate": "NaLuS2", "film": "AlSb", "fit": 1}, "method": "One abrupt interface between two stoichiometric slabs in vacuum, at 0 K, with the film strained to the substrate. Indices are on the axes of each space group's standard setting. Each crystal was relaxed beforehand in r²SCAN+rVV10 in VASP. The learned potential PET-MAD ranked its faces and endings, and with D3 chose the arrangement, and but for magnetic metals and some other magnets set the film's thinning and inner displacements and each slab's far face, which DFT holds as they are. r²SCAN+rVV10 in our DFT code (PAW, 480 eV, dipole correction) relaxed up to 6 Å on each side of the interface, and the same atoms of each slab alone, for up to three pairs of endings. The values are those of the pair with the highest work of separation less the cost of its two cuts, which is the potential's less what the bare slabs gain in DFT. Band edges are those of the unstrained bulk crystals in HSE06, plus any spin–orbit shift from r²SCAN in VASP, lined up by the atoms' potentials in each slab's middle, and followed to the interface along any field there.", "check_against_measurements": {"summary": "The valence offsets were compared with published measurements on 103 pairs, whatever face was measured, and the conduction offsets on 40, many of them derived from measured gaps. They were 0.91 and 0.93 eV off (root mean square). Half of the valence offsets were within 0.38 eV, but 19 missed by over 1 eV, and the worst by 3.9 eV. Sorted afterwards, those with a face that is said to be made neutral by a partly filled plane, or with a warning of a field, did no better than predicting no change, and those with a gap of over 6 eV were about 1.2 eV off. The work and the dipole are unchecked. About a fifth of the library was added after this comparison: most of its magnets, ordered alloys and semimetals, every crystal of over 24 atoms, and those with Pr, Nd or a noble gas.", "properties": {"valence offset": {"bar": "missed, with a mean error in a change of 0.92 eV, against a bar of 0.35 and 1.76 for predicting no change", "least_change_taken_as_resolved": "0.95 eV"}, "conduction offset": {"bar": "missed, with a mean error in a change of 0.70 eV, against a bar of 0.35 and 1.42 for predicting no change", "least_change_taken_as_resolved": "0.95 eV"}}}, "known_limit": "Where our DFT code holds a lanthanide's 4f shell in the core, it uses pslibrary's PAW files with an added f projector. That projector was set by agreement with VASP, so a repeat in VASP isn't wholly independent. Our DFT code often warns that a k-mesh, which is shifted off Γ, lacks the crystal's symmetry. For 107 bulk crystals with that warning, the HSE06 gaps were within 0.1 eV of VASP's. Its effect on the slabs is untested.", "warnings": ["The 4f electrons of Lu are held in the core, as for a trivalent atom, by pslibrary's PAW files with an added f projector that was set by agreement with VASP.", "Nothing tests how far the two crystals would react in time, or whether this interface could be grown. Other faces, endings or oxygen contents can give very different values."], "caution": "Some of these results are doubtful; see the notes after them.", "substrate": {"formula": "NaLuS2", "space_group": "R-3m", "lattice_lengths_A": [3.865, 3.865, 19.616], "face": "(10-14)", "cells_in_the_ending": 1, "outer_planes_before_relaxing": "NaLuS₂, NaLuS₂ at 2.9 Å", "on_the_relaxed_bare_face": "each element's outermost atom lies at a depth of 0.0 Å for S, 0.1 Å for Na and 0.3 Å for Lu", "hse06_gap_eV": 3.25, "r2scan_rvv10_gap_without_spin_orbit_coupling_eV": 2.73, "spin_orbit_coupling_included": true, "bare_ionisation_energy_eV": 5.74, "bare_electron_affinity_eV": 2.49}, "film": {"formula": "AlSb", "space_group": "F-43m", "lattice_lengths_A": [6.165, 6.165, 6.165], "face": "(100)", "cells_in_the_ending": 2, "outer_planes_before_relaxing": "Al, Sb₂ at 1.5 Å", "on_the_relaxed_bare_face": "each element's outermost atom lies at a depth of 0.0 Å for Sb and 0.4 Å for Al", "note": "The lattice lengths are the unstrained crystal's, and the bare levels the strained film's.", "hse06_gap_eV": 1.55, "r2scan_rvv10_gap_without_spin_orbit_coupling_eV": 1.45, "spin_orbit_coupling_included": true, "bare_ionisation_energy_eV": 5.2, "bare_electron_affinity_eV": 3.64}, "fit": "8 cells of AlSb(100) on 5 of NaLuS₂(10-14), with [011] along [3-2-1-1], in 153.0 Å² and 268 atoms; the film is strained by +1.5% and −0.9% in the plane and −0.3% along its normal", "values": {"valence_offset_eV": 2.24, "conduction_offset_eV": 0.55, "work_of_separation_J_per_m2": 0.5, "shortest_distance_across_A": 2.32, "interface_dipole_eV": 1.7, "alignment": "staggered (type II), with the lower conduction edge in NaLuS₂ and the higher valence edge in AlSb"}, "standard_errors": {}, "definitions": {"valence_offset_eV": "The film's valence edge less the substrate's.", "conduction_offset_eV": "The film's conduction edge less the substrate's.", "work_of_separation_J_per_m2": "The energy to part the interface into two relaxed slabs, with the film still strained.", "shortest_distance_across_A": "The shortest distance between an atom of the substrate and one of the film.", "interface_dipole_eV": "How far joining raises the film's levels against the substrate's, from where a common vacuum level puts them."}, "search": ["the learned potential PET-MAD, with D3's dispersion, relaxed 32 placings of 2 pairs of endings, and has a work of separation of 0.49 J/m² for this one", "NaLuS₂ ends, before relaxing and in one cell of its face, in NaLuS₂, NaLuS₂ at 2.9 Å", "AlSb(100) is made neutral by a partly filled outer plane, and ends, before relaxing and in 2 cells of its face, in Al, Sb₂ at 1.5 Å"], "other_endings": ["in the same DFT with AlSb ending in Sb, Al₂ at 1.5 Å, which ranks 0.60 J/m² behind: valence offset +0.49 eV, conduction offset −1.21 eV, dipole +0.42 eV and work of separation 0.22 J/m², with a bare ionisation energy of 5.67 eV for AlSb and Sb–S nearest across (its joined cell's furthest atom, of Sb, moved 0.85 Å; less sure, for states deep in a bare slab's gap)"], "bonding": "shortest distance across 2.32 Å (Al–S, the film's atom first); contacts within 1.17 times their covalent radii and 0.7 Å of both atoms' shortest: Al–S 2.6 per nm² at 2.32–2.45 Å, Sb–Na 2.0 per nm² at 3.17–3.41 Å, Sb–Lu 2.6 per nm² at 3.17–3.63 Å", "structure": {"cell_A": [[3.865, 7.917, 0.0], [-15.459, 7.917, 0.0], [0.0, 0.0, 56.0]], "symbols": "S Na Lu S S Na Lu S S Na Lu S S Na Lu S S Na Lu S S Na Lu S S Na Lu S S Na Lu S S Na Lu S S Na Lu S S Na Lu S S Na Lu S S Na Lu S S Na Lu S S Na Lu S S Na Lu S S Na Lu S S Na Lu S S Na Lu S S Na Lu S S Na Lu S S Na Lu S S Na Lu S S Na Lu S S Na Lu S S Na Lu S S Na Lu S S Na Lu S S Na Lu S S Na Lu S S Na Lu S S Na Lu S S Na Lu S S Na Lu S S Na Lu S Al Sb Sb Al Al Sb Sb Al Al Sb Sb Al Al Sb Sb Al Al Sb Sb Al Al Sb Sb Al Al Sb Sb Al Al Sb Sb Al Al Sb Sb Al Al Sb Sb Al Al Sb Sb Al Al Sb Sb Al Al Sb Sb Al Al Sb Sb Al Al Sb Sb Al Al Sb Sb Al Al Sb Sb Al Al Sb Sb Al Al Sb Sb Al Al Sb Sb Al Al Sb Sb Al Al Sb Sb Al Al Sb Sb Al Al Sb Sb Al Al Sb Sb Al Al Sb Sb Al Al Sb Sb Al Al Sb Sb Al Al Sb Sb Al Al Sb Sb Al Al Sb Sb Al Al Sb Sb Al", "substrate_atoms": 140, "positions_from_the_learned_potential_A": [[-9.66, 14.55, 7.23], [-7.73, 12.44, 7.35], [-7.73, 8.36, 7.56], [-9.66, 10.25, 7.46], [-7.73, 8.5, 10.13], [-9.66, 14.3, 10.11], [-9.66, 10.38, 10.13], [-7.73, 12.22, 10.23], [-9.66, 10.39, 12.82], [-7.73, 8.29, 12.91], [-7.73, 12.24, 12.91], [-9.66, 14.09, 13.0], [-7.73, 12.28, 15.59], [-9.66, 10.17, 15.68], [-9.66, 14.13, 15.68], [-7.73, 8.06, 15.77], [-9.66, 14.17, 18.35], [-7.73, 12.06, 18.44], [-7.73, 8.1, 18.44], [-9.66, 9.95, 18.53], [-7.72, 8.15, 21.15], [-9.68, 13.94, 21.16], [-9.68, 10.0, 21.23], [-7.71, 11.82, 21.21], [-9.6, 10.13, 23.89], [-11.41, 7.82, 23.94], [-11.46, 11.95, 24.11], [-9.63, 13.76, 23.9], [-9.66, 6.63, 7.23], [-7.73, 4.53, 7.35], [-3.86, 8.36, 7.56], [-5.79, 10.25, 7.46], [-3.86, 8.5, 10.13], [-9.66, 6.38, 10.11], [-5.8, 10.38, 10.13], [-7.73, 4.3, 10.23], [-5.8, 10.39, 12.82], [-3.86, 8.29, 12.91], [-7.73, 4.33, 12.91], [-9.66, 6.18, 13.0], [-7.73, 4.36, 15.59], [-5.8, 10.17, 15.68], [-9.66, 6.21, 15.68], [-3.86, 8.06, 15.77], [-9.66, 6.25, 18.35], [-7.73, 4.14, 18.44], [-3.86, 8.1, 18.44], [-5.8, 9.95, 18.53], [-3.9, 8.11, 21.16], [-9.63, 6.01, 21.1], [-5.8, 9.96, 21.18], [-3.87, 11.78, 21.35], [-5.86, 10.06, 24.19], [-7.83, 7.91, 24.04], [-7.7, 12.11, 23.8], [-9.55, 5.8, 23.75], [-5.79, 6.63, 7.23], [-3.86, 4.53, 7.35], [0.0, 8.36, 7.56], [-1.93, 10.25, 7.46], [0.0, 8.5, 10.13], [-5.8, 6.38, 10.11], [-1.93, 10.38, 10.13], [-3.86, 4.3, 10.23], [-1.93, 10.39, 12.82], [0.0, 8.29, 12.91], [-3.86, 4.33, 12.91], [-5.8, 6.18, 13.0], [-3.86, 4.36, 15.59], [-1.93, 10.17, 15.68], [-5.8, 6.21, 15.68], [0.0, 8.06, 15.77], [-5.8, 6.25, 18.35], [-3.86, 4.14, 18.44], [0.0, 8.1, 18.44], [-1.93, 9.95, 18.53], [0.03, 8.13, 21.11], [-5.85, 6.03, 21.19], [-1.95, 9.95, 21.18], [-3.89, 3.95, 21.19], [-1.87, 10.05, 23.77], [-3.77, 7.95, 24.18], [-3.86, 11.85, 24.05], [-5.81, 5.77, 24.17], [1.94, 6.63, 7.23], [-11.59, 12.44, 7.35], [-11.59, 8.36, 7.56], [-13.52, 10.25, 7.46], [-11.59, 8.5, 10.13], [1.93, 6.38, 10.11], [-13.53, 10.38, 10.13], [-11.59, 12.22, 10.23], [-13.53, 10.39, 12.82], [-11.59, 8.29, 12.91], [-11.59, 12.24, 12.91], [1.93, 6.18, 13.0], [-11.59, 12.28, 15.59], [-13.53, 10.17, 15.68], [1.93, 6.21, 15.68], [-11.59, 8.06, 15.77], [1.93, 6.25, 18.35], [-11.59, 12.06, 18.44], [-11.59, 8.1, 18.44], [-13.53, 9.95, 18.53], [-11.6, 8.14, 21.14], [1.93, 6.05, 21.21], [-13.53, 9.97, 21.21], [-11.65, 11.84, 21.41], [-13.57, 10.01, 24.07], [3.83, 7.88, 24.07], [-0.14, 4.06, 24.03], [1.91, 5.84, 24.34], [-1.93, 6.63, 7.23], [0.0, 4.53, 7.35], [0.0, 0.44, 7.56], [-1.93, 2.33, 7.46], [0.0, 0.58, 10.13], [-1.93, 6.38, 10.11], [-1.93, 2.47, 10.13], [0.0, 4.3, 10.23], [-1.93, 2.48, 12.82], [-0.0, 0.37, 12.91], [0.0, 4.33, 12.91], [-1.93, 6.18, 13.0], [0.0, 4.36, 15.59], [-1.93, 2.26, 15.68], [-1.93, 6.21, 15.68], [-0.0, 0.15, 15.77], [-1.93, 6.25, 18.35], [0.0, 4.14, 18.44], [-0.0, 0.18, 18.44], [-1.93, 2.03, 18.53], [0.0, 0.22, 21.15], [-1.92, 6.04, 21.19], [-1.9, 2.08, 21.17], [0.06, 3.94, 21.35], [-1.95, 2.17, 23.8], [-0.08, 8.0, 23.91], [-3.82, 3.97, 23.74], [-2.01, 5.82, 23.96], [-3.34, 8.88, 48.05], [-6.95, 5.78, 48.77], [-3.59, 4.06, 48.77], [-4.31, 11.85, 47.19], [-0.44, 9.87, 47.21], [-2.39, 10.82, 45.6], [-4.29, 6.93, 45.6], [-3.34, 8.88, 44.08], [-5.28, 4.92, 44.08], [-7.21, 5.91, 42.53], [-3.34, 3.93, 42.53], [-4.31, 11.85, 41.0], [-0.44, 9.87, 41.0], [-2.38, 10.86, 39.45], [-4.31, 6.9, 39.45], [-3.34, 8.88, 37.93], [-5.28, 4.92, 37.93], [-7.21, 5.91, 36.38], [-3.34, 3.93, 36.38], [-4.31, 11.85, 34.86], [-0.44, 9.87, 34.86], [-2.38, 10.86, 33.31], [-4.31, 6.9, 33.31], [-3.34, 8.88, 31.79], [-5.28, 4.92, 31.79], [-7.21, 5.91, 30.29], [-3.39, 3.86, 30.19], [-4.41, 11.91, 28.76], [-0.54, 9.83, 28.58], [-2.6, 10.96, 27.06], [-4.03, 7.32, 27.27], [-5.55, 5.43, 26.45], [-11.07, 12.84, 48.05], [0.78, 1.82, 48.77], [-11.32, 8.02, 48.77], [3.42, 7.89, 47.19], [-8.17, 13.83, 47.21], [-10.12, 14.78, 45.6], [-12.02, 10.89, 45.6], [-11.07, 12.84, 44.08], [-13.01, 8.88, 44.08], [0.52, 1.95, 42.53], [-11.07, 7.89, 42.53], [3.42, 7.89, 41.0], [-8.17, 13.83, 41.0], [-10.11, 14.82, 39.45], [-12.04, 10.86, 39.45], [-11.07, 12.84, 37.93], [-13.01, 8.88, 37.93], [0.52, 1.95, 36.38], [-11.07, 7.89, 36.38], [3.42, 7.89, 34.86], [-8.17, 13.83, 34.86], [-10.11, 14.82, 33.31], [-12.04, 10.86, 33.31], [-11.07, 12.84, 31.79], [-13.01, 8.88, 31.79], [0.56, 2.0, 30.29], [-11.08, 7.88, 30.2], [3.36, 7.99, 28.77], [-8.27, 13.87, 28.61], [-10.29, 14.92, 27.1], [-11.72, 11.22, 27.19], [-13.31, 9.38, 26.32], [-9.14, 6.9, 48.05], [-8.88, 11.72, 48.77], [-5.52, 10.0, 48.77], [-10.1, 9.87, 47.19], [-6.24, 7.89, 47.21], [-8.18, 8.84, 45.6], [-6.23, 12.87, 45.6], [-9.14, 6.9, 44.08], [-7.21, 10.86, 44.08], [-9.14, 11.85, 42.53], [-5.28, 9.87, 42.53], [-10.11, 9.87, 41.0], [-6.24, 7.89, 41.0], [-8.17, 8.88, 39.45], [-6.24, 12.84, 39.45], [-9.14, 6.9, 37.93], [-7.21, 10.86, 37.93], [-9.14, 11.85, 36.38], [-5.28, 9.87, 36.38], [-10.11, 9.87, 34.86], [-6.24, 7.89, 34.86], [-8.17, 8.88, 33.31], [-6.24, 12.84, 33.31], [-9.14, 6.9, 31.79], [-7.21, 10.86, 31.79], [-9.12, 11.87, 30.22], [-5.28, 9.89, 30.29], [-9.96, 9.81, 28.69], [-6.17, 7.86, 28.79], [-8.2, 8.43, 27.16], [-6.26, 12.91, 27.07], [-6.68, 10.39, 26.43], [-1.41, 2.94, 48.05], [-1.15, 7.76, 48.77], [2.21, 6.04, 48.77], [-2.37, 5.91, 47.19], [1.49, 3.94, 47.21], [-0.45, 4.89, 45.6], [1.5, 8.91, 45.6], [-1.41, 2.94, 44.08], [0.52, 6.9, 44.08], [-1.41, 7.89, 42.53], [2.45, 5.91, 42.53], [-2.38, 5.91, 41.0], [1.49, 3.93, 41.0], [-0.44, 4.92, 39.45], [1.49, 8.88, 39.45], [-1.41, 2.94, 37.93], [0.52, 6.9, 37.93], [-1.41, 7.89, 36.38], [2.45, 5.91, 36.38], [-2.38, 5.91, 34.86], [1.49, 3.93, 34.86], [-0.44, 4.92, 33.31], [1.49, 8.88, 33.31], [-1.41, 2.94, 31.79], [0.52, 6.9, 31.79], [-1.41, 7.86, 30.22], [2.47, 5.95, 30.28], [-2.34, 5.82, 28.7], [1.61, 3.94, 28.74], [-0.48, 4.47, 27.17], [1.5, 8.91, 27.09], [1.13, 6.39, 26.46]], "relaxed_positions_A": [[-9.66, 14.55, 7.23], [-7.73, 12.44, 7.35], [-7.73, 8.36, 7.56], [-9.66, 10.25, 7.46], [-7.73, 8.5, 10.13], [-9.66, 14.3, 10.11], [-9.66, 10.38, 10.13], [-7.73, 12.22, 10.23], [-9.66, 10.39, 12.82], [-7.73, 8.29, 12.91], [-7.73, 12.24, 12.91], [-9.66, 14.09, 13.0], [-7.73, 12.28, 15.59], [-9.66, 10.17, 15.68], [-9.66, 14.13, 15.68], [-7.73, 8.06, 15.77], [-9.66, 14.17, 18.35], [-7.73, 12.06, 18.44], [-7.73, 8.1, 18.44], [-9.66, 9.95, 18.53], [-7.72, 8.15, 21.13], [-9.68, 13.93, 21.16], [-9.68, 10.0, 21.25], [-7.7, 11.8, 21.22], [-9.59, 10.13, 23.9], [-11.41, 7.82, 23.98], [-11.46, 11.94, 24.12], [-9.62, 13.74, 23.88], [-9.66, 6.63, 7.23], [-7.73, 4.53, 7.35], [-3.86, 8.36, 7.56], [-5.79, 10.25, 7.46], [-3.86, 8.5, 10.13], [-9.66, 6.38, 10.11], [-5.8, 10.38, 10.13], [-7.73, 4.3, 10.23], [-5.8, 10.39, 12.82], [-3.86, 8.29, 12.91], [-7.73, 4.33, 12.91], [-9.66, 6.18, 13.0], [-7.73, 4.36, 15.59], [-5.8, 10.17, 15.68], [-9.66, 6.21, 15.68], [-3.86, 8.06, 15.77], [-9.66, 6.25, 18.35], [-7.73, 4.14, 18.44], [-3.86, 8.1, 18.44], [-5.8, 9.95, 18.53], [-3.9, 8.12, 21.13], [-9.63, 6.01, 21.09], [-5.8, 9.96, 21.18], [-3.87, 11.77, 21.36], [-5.86, 10.05, 24.15], [-7.82, 7.9, 24.05], [-7.69, 12.12, 23.8], [-9.54, 5.8, 23.72], [-5.79, 6.63, 7.23], [-3.86, 4.53, 7.35], [0.0, 8.36, 7.56], [-1.93, 10.25, 7.46], [0.0, 8.5, 10.13], [-5.8, 6.38, 10.11], [-1.93, 10.38, 10.13], [-3.86, 4.3, 10.23], [-1.93, 10.39, 12.82], [0.0, 8.29, 12.91], [-3.86, 4.33, 12.91], [-5.8, 6.18, 13.0], [-3.86, 4.36, 15.59], [-1.93, 10.17, 15.68], [-5.8, 6.21, 15.68], [0.0, 8.06, 15.77], [-5.8, 6.25, 18.35], [-3.86, 4.14, 18.44], [0.0, 8.1, 18.44], [-1.93, 9.95, 18.53], [0.02, 8.14, 21.1], [-5.85, 6.03, 21.21], [-1.96, 9.95, 21.19], [-3.89, 3.94, 21.18], [-1.87, 10.05, 23.77], [-3.78, 7.95, 24.19], [-3.87, 11.85, 24.05], [-5.81, 5.77, 24.18], [1.94, 6.63, 7.23], [-11.59, 12.44, 7.35], [-11.59, 8.36, 7.56], [-13.52, 10.25, 7.46], [-11.59, 8.5, 10.13], [1.93, 6.38, 10.11], [-13.53, 10.38, 10.13], [-11.59, 12.22, 10.23], [-13.53, 10.39, 12.82], [-11.59, 8.29, 12.91], [-11.59, 12.24, 12.91], [1.93, 6.18, 13.0], [-11.59, 12.28, 15.59], [-13.53, 10.17, 15.68], [1.93, 6.21, 15.68], [-11.59, 8.06, 15.77], [1.93, 6.25, 18.35], [-11.59, 12.06, 18.44], [-11.59, 8.1, 18.44], [-13.53, 9.95, 18.53], [-11.6, 8.15, 21.12], [1.93, 6.04, 21.25], [-13.53, 9.97, 21.23], [-11.65, 11.82, 21.42], [-13.58, 10.01, 24.08], [3.83, 7.88, 24.1], [-0.15, 4.06, 24.04], [1.91, 5.83, 24.32], [-1.93, 6.63, 7.23], [0.0, 4.53, 7.35], [0.0, 0.44, 7.56], [-1.93, 2.33, 7.46], [0.0, 0.58, 10.13], [-1.93, 6.38, 10.11], [-1.93, 2.47, 10.13], [0.0, 4.3, 10.23], [-1.93, 2.48, 12.82], [0.0, 0.37, 12.91], [0.0, 4.33, 12.91], [-1.93, 6.18, 13.0], [0.0, 4.36, 15.59], [-1.93, 2.26, 15.68], [-1.93, 6.21, 15.68], [0.0, 0.15, 15.77], [-1.93, 6.25, 18.35], [0.0, 4.14, 18.44], [0.0, 0.18, 18.44], [-1.93, 2.03, 18.53], [-0.0, 0.22, 21.13], [-1.92, 6.04, 21.19], [-1.9, 2.08, 21.17], [0.05, 3.92, 21.36], [-1.96, 2.17, 23.78], [-0.08, 8.0, 23.94], [-3.82, 3.97, 23.73], [-2.01, 5.81, 23.95], [-3.34, 8.87, 48.09], [-6.95, 5.78, 48.81], [-3.59, 4.06, 48.82], [-4.3, 11.84, 47.24], [-0.44, 9.87, 47.25], [-2.38, 10.82, 45.64], [-4.29, 6.93, 45.65], [-3.34, 8.87, 44.12], [-5.27, 4.91, 44.12], [-7.21, 5.9, 42.57], [-3.34, 3.92, 42.57], [-4.31, 11.84, 41.05], [-0.44, 9.86, 41.05], [-2.38, 10.85, 39.5], [-4.31, 6.89, 39.5], [-3.34, 8.87, 37.98], [-5.27, 4.91, 37.98], [-7.21, 5.9, 36.43], [-3.34, 3.92, 36.43], [-4.31, 11.84, 34.9], [-0.44, 9.86, 34.9], [-2.38, 10.85, 33.35], [-4.31, 6.89, 33.35], [-3.34, 8.87, 31.83], [-5.27, 4.91, 31.83], [-7.22, 5.9, 30.32], [-3.38, 3.86, 30.23], [-4.4, 11.89, 28.78], [-0.52, 9.82, 28.62], [-2.59, 10.95, 27.06], [-4.03, 7.31, 27.29], [-5.57, 5.44, 26.47], [-11.07, 12.83, 48.09], [0.78, 1.82, 48.81], [-11.32, 8.01, 48.82], [3.43, 7.88, 47.24], [-8.17, 13.82, 47.25], [-10.11, 14.78, 45.64], [-12.02, 10.89, 45.65], [-11.07, 12.83, 44.12], [-13.0, 8.87, 44.12], [0.52, 1.95, 42.57], [-11.07, 7.88, 42.57], [3.42, 7.88, 41.05], [-8.17, 13.82, 41.05], [-10.11, 14.81, 39.5], [-12.04, 10.85, 39.5], [-11.07, 12.83, 37.98], [-13.0, 8.87, 37.98], [0.52, 1.95, 36.43], [-11.07, 7.88, 36.43], [3.42, 7.88, 34.9], [-8.17, 13.82, 34.9], [-10.11, 14.81, 33.35], [-12.04, 10.85, 33.35], [-11.07, 12.83, 31.83], [-13.0, 8.87, 31.83], [0.56, 1.99, 30.32], [-11.08, 7.87, 30.23], [3.39, 7.98, 28.8], [-8.27, 13.84, 28.66], [-10.29, 14.88, 27.1], [-11.72, 11.21, 27.2], [-13.33, 9.36, 26.35], [-9.14, 6.89, 48.09], [-8.88, 11.71, 48.81], [-5.52, 9.99, 48.82], [-10.1, 9.86, 47.24], [-6.24, 7.89, 47.25], [-8.18, 8.84, 45.64], [-6.23, 12.86, 45.65], [-9.14, 6.89, 44.12], [-7.21, 10.85, 44.12], [-9.14, 11.84, 42.57], [-5.27, 9.86, 42.57], [-10.1, 9.86, 41.05], [-6.24, 7.88, 41.05], [-8.17, 8.87, 39.5], [-6.24, 12.83, 39.5], [-9.14, 6.89, 37.98], [-7.21, 10.85, 37.98], [-9.14, 11.84, 36.43], [-5.27, 9.86, 36.43], [-10.1, 9.86, 34.9], [-6.24, 7.88, 34.9], [-8.17, 8.87, 33.35], [-6.24, 12.83, 33.35], [-9.14, 6.89, 31.83], [-7.21, 10.85, 31.83], [-9.13, 11.85, 30.26], [-5.27, 9.88, 30.32], [-9.97, 9.8, 28.72], [-6.17, 7.86, 28.84], [-8.22, 8.39, 27.18], [-6.29, 12.86, 27.07], [-6.69, 10.34, 26.44], [-1.41, 2.93, 48.09], [-1.15, 7.76, 48.81], [2.21, 6.04, 48.82], [-2.37, 5.9, 47.24], [1.49, 3.93, 47.25], [-0.45, 4.88, 45.64], [1.5, 8.91, 45.65], [-1.41, 2.93, 44.12], [0.52, 6.89, 44.12], [-1.41, 7.88, 42.57], [2.46, 5.9, 42.57], [-2.38, 5.9, 41.05], [1.49, 3.92, 41.05], [-0.44, 4.91, 39.5], [1.49, 8.87, 39.5], [-1.41, 2.93, 37.98], [0.52, 6.89, 37.98], [-1.41, 7.88, 36.43], [2.46, 5.9, 36.43], [-2.38, 5.9, 34.9], [1.49, 3.92, 34.9], [-0.44, 4.91, 33.35], [1.49, 8.87, 33.35], [-1.41, 2.93, 31.83], [0.52, 6.89, 31.83], [-1.41, 7.86, 30.25], [2.48, 5.94, 30.31], [-2.33, 5.83, 28.74], [1.6, 3.93, 28.78], [-0.48, 4.48, 27.17], [1.53, 8.92, 27.1], [1.16, 6.4, 26.46]], "largest_force_eV_per_A": 0.03}, "notes_on_the_results": {"warnings": ["Alone, the slab of AlSb has states deep in its gap, as a face that isn't fully reconstructed does. Its bare levels, the dipole and the work may therefore be far from a real surface's, and so may the line-up where the crystals hardly bond.", "Alone, the slab of AlSb has rearranged, moving an atom of Al by 1.7 Å. Its bare levels are that slab's, and the work is measured against it."]}, "run_times": ["structure search with the learned potential PET-MAD and D3 (268 atoms): 678 s on 16 vCPUs (AMD EPYC).", "r²SCAN+rVV10 potentials and edges of a bulk crystal in our DFT code (4 atoms): 4 s on 16 vCPUs (AMD EPYC).", "HSE06 band edges of a bulk crystal in our DFT code (4 atoms): 17 s on 16 vCPUs (AMD EPYC).", "r²SCAN+rVV10 potentials and edges of a bulk crystal in our DFT code (2 atoms): 8 s on 16 vCPUs (AMD EPYC).", "HSE06 band edges of a bulk crystal in our DFT code (2 atoms): 15 s on 16 vCPUs (AMD EPYC).", "r²SCAN+rVV10 relaxation of a slab in our DFT code, 3 runs (268 atoms): 2,436 to 4,641 s each on 60 vCPUs (Intel Xeon).", "r²SCAN+rVV10 single point of a slab in our DFT code, 2 runs (268 atoms): 1,984 to 2,232 s each on 60 vCPUs (Intel Xeon).", "r²SCAN+rVV10 relaxation of a slab in our DFT code (140 atoms): 249 s on 16 vCPUs (AMD EPYC).", "r²SCAN+rVV10 single point of a slab in our DFT code (140 atoms): 525 s on 16 vCPUs (AMD EPYC).", "r²SCAN+rVV10 relaxation of a slab in our DFT code, 2 runs (128 atoms): 251 to 338 s each on 16 vCPUs (Intel Xeon).", "r²SCAN+rVV10 single point of a slab in our DFT code, 2 runs (128 atoms): 104 to 117 s each on 16 vCPUs (AMD EPYC)."]}